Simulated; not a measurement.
{"material": "P-3m1 HfTe₂(0001) on F-43m LiAlSi(110)", "family": "metals on semiconductors and insulators", "design": {"substrate": "LiAlSi", "film": "HfTe2", "fit": 1}, "method": "One abrupt interface between two stoichiometric slabs in vacuum, at 0 K, with the film strained to the substrate. Indices are on the axes of each space group's standard setting. Each crystal was relaxed beforehand in r²SCAN+rVV10 in VASP. The learned potential PET-MAD ranked its faces and endings, and with D3 chose the arrangement, and but for magnetic metals and some other magnets set the film's thinning and inner displacements and each slab's far face, which DFT holds as they are. r²SCAN+rVV10 in our DFT code (PAW, 480 eV, dipole correction) relaxed up to 6 Å on each side of the interface, and the same atoms of each slab alone, for up to three pairs of endings. The values are those of the pair with the highest work of separation less the cost of its two cuts, which is the potential's less what the bare slabs gain in DFT. Band edges are those of the unstrained bulk crystals in HSE06, plus any spin–orbit shift from r²SCAN in VASP, lined up by the atoms' potentials in each slab's middle, and followed to the interface along any field there.", "check_against_measurements": {"summary": "The barriers were compared with published measurements on 249 pairs, whatever face was measured and with a pair's two barriers related by its measured gap, and were 0.45 eV off for electrons and 0.53 for holes (root mean square), with the largest misses on wide gaps. Their differences between two substrates under one metal beat predicting none, though for electrons only narrowly without the gaps of over 5 eV, but those between two metals on one substrate didn't: they were 0.44 eV off against 0.38, though 70% of those measured at 0.2 eV or more had the right sign. The works were compared with those of 62 pairs, mostly from liquid drops on ceramics or glass and then raised by 28% (the median by which the solid metals' calculated surface energies exceed their liquids' measured surface tensions), and were 0.76 J/m² too high on average, most of all on nitrides, SiC and diamond, and their differences were worse than predicting none (1.04 against 0.54 J/m²). The dipole is unchecked. Where two metals' barriers were calculated to differ by 0.65 eV or more, the measured difference was typically a third of that, so a ranking of metals is the calculation's, and may not hold in real contacts. The 25 electron barriers that were calculated at 0.6 eV or less, with 1.5 eV or more for holes, were 0.5 eV too low on average. About a fifth of the library was added after this comparison: most of its magnets, ordered alloys and semimetals, every crystal of over 24 atoms, and those with Pr, Nd or a noble gas. Eleven electron barriers with those metals, seven of them Cr's, were then 0.77 eV off, or 0.43 without Cr on BN, which was 2.2 eV too low. Three more were stopped unfinished.", "properties": {"electron barrier": {"bar": "missed, with an error in a change of substrate of 0.63 eV, against a bar of 0.40 and 1.31 for predicting no change", "least_change_taken_as_resolved": "0.65 eV"}, "hole barrier": {"bar": "missed, with an error in a change of substrate of 0.80 eV, against a bar of 0.40 and 1.71 for predicting no change", "least_change_taken_as_resolved": "0.8 eV"}}, "failed": {"a barrier's change between two metals on one substrate": "an error of 0.44 eV, against a bar of 0.40 and 0.38 for predicting no change", "work of separation": "an error in a change of 1.04 J/m², against a bar of 0.45 and 0.54 for predicting no change"}}, "known_limit": "Against measurements of liquid metals on crystals with a gap, this method's works of separation did worse than predicting no change. They are those of ideal, clean faces, and can be many times the measured ones, above all on diamond, SiC and nitrides. Our DFT code often warns that a k-mesh, which is shifted off Γ, lacks the crystal's symmetry. For 107 bulk crystals with that warning, the HSE06 gaps were within 0.1 eV of VASP's. Its effect on the slabs is untested.", "warnings": ["Nothing tests how far the two crystals would react in time, or whether this interface could be grown. Other faces, endings or oxygen contents can give very different values."], "caution": "Some of these results are doubtful; see the notes after them.", "substrate": {"formula": "LiAlSi", "space_group": "F-43m", "lattice_lengths_A": [5.909, 5.909, 5.909], "face": "(110)", "cells_in_the_ending": 1, "outer_planes_before_relaxing": "LiAlSi, LiAlSi at 2.1 Å", "on_the_relaxed_bare_face": "each element's outermost atom lies at a depth of 0.0 Å for Li, 0.3 Å for Si and 0.8 Å for Al", "hse06_gap_eV": 0.46, "r2scan_rvv10_gap_without_spin_orbit_coupling_eV": 0.27, "spin_orbit_coupling_included": false, "bare_ionisation_energy_eV": 4.06, "bare_electron_affinity_eV": 3.6}, "film": {"formula": "HfTe2", "space_group": "P-3m1", "lattice_lengths_A": [3.964, 3.964, 6.768], "face": "(0001)", "cells_in_the_ending": 1, "outer_planes_before_relaxing": "Te, Hf at 1.7 Å", "on_the_relaxed_bare_face": "each element's outermost atom lies at a depth of 0.0 Å for Te and 1.8 Å for Hf", "note": "The lattice lengths are the unstrained crystal's, and the bare levels the strained film's.", "bare_work_function_eV": 4.83}, "fit": "11 cells of HfTe₂(0001) on 6 of LiAlSi(110), with [5-4-10] along [1-1-1], in 148.1 Å² and 264 atoms; the film is strained by +2.7% and −3.7% in the plane and +0.6% along its normal", "values": {"electron_barrier_eV": 0.45, "hole_barrier_eV": 0.01, "work_of_separation_J_per_m2": 0.35, "shortest_distance_across_A": 2.9, "interface_dipole_eV": 0.78}, "standard_errors": {"electron_barrier_eV": 0.2, "hole_barrier_eV": 0.2, "interface_dipole_eV": 0.2}, "definitions": {"electron_barrier_eV": "The substrate's conduction edge less the Fermi level.", "hole_barrier_eV": "The Fermi level less the substrate's valence edge.", "work_of_separation_J_per_m2": "The energy to part the interface into two relaxed slabs, with the film still strained.", "shortest_distance_across_A": "The shortest distance between an atom of the substrate and one of the film.", "interface_dipole_eV": "How far joining raises the film's levels against the substrate's, from where a common vacuum level puts them.", "standard_errors": "Rough allowances for tied endings, a field in a slab, charge in r²SCAN's bands or a semimetal's gap on the k-mesh. They aren't statistical, and leave out the method's own error."}, "search": ["the learned potential PET-MAD, with D3's dispersion, relaxed 32 placings, and has a work of separation of 0.44 J/m² for this one", "LiAlSi ends, before relaxing and in one cell of its face, in LiAlSi, LiAlSi at 2.1 Å", "HfTe₂ ends, before relaxing and in one cell of its face, in Te, Hf at 1.7 Å"], "other_endings": [], "bonding": "shortest distance across 2.90 Å (Te–Li, the film's atom first); contacts within 1.17 times their covalent radii and 0.7 Å of both atoms' shortest: Te–Li 4.7 per nm² at 2.90–2.99 Å", "structure": {"cell_A": [[8.356, 5.909, 0.0], [-8.356, 11.818, 0.0], [0.0, 0.0, 48.0]], "symbols": "Li Al Si Li Al Si Li Al Si Li Al Si Li Al Si Li Al Si Li Al Si Li Al Si Li Al Si Li Al Si Li Al Si Li Al Si Li Al Si Li Al Si Li Al Si Li Al Si Li Al Si Li Al Si Li Al Si Li Al Si Li Al Si Li Al Si Li Al Si Li Al Si Li Al Si Li Al Si Li Al Si Li Al Si Li Al Si Li Al Si Li Al Si Li Al Si Li Al Si Li Al Si Li Al Si Li Al Si Li Al Si Li Al Si Li Al Si Li Al Si Li Al Si Li Al Si Li Al Si Li Al Si Li Al Si Li Al Si Li Al Si Li Al Si Li Al Si Li Al Si Li Al Si Li Al Si Li Al Si Li Al Si Li Al Si Li Al Si Li Al Si Li Al Si Li Al Si Li Al Si Li Al Si Li Al Si Li Al Si Li Al Si Li Al Si Li Al Si Te Hf Te Te Hf Te Te Hf Te Te Hf Te Te Hf Te Te Hf Te Te Hf Te Te Hf Te Te Hf Te Te Hf Te Te Hf Te Te Hf Te Te Hf Te Te Hf Te Te Hf Te Te Hf Te Te Hf Te Te Hf Te Te Hf Te Te Hf Te Te Hf Te Te Hf Te", "substrate_atoms": 198, "positions_from_the_learned_potential_A": [[-4.18, 6.07, 6.63], [0.0, 9.25, 7.41], [-2.09, 10.38, 6.88], [-2.09, 8.83, 9.08], [-2.08, 11.77, 8.98], [0.0, 7.34, 9.01], [-4.18, 5.91, 11.12], [-4.18, 8.87, 11.1], [-2.09, 10.35, 11.13], [-2.09, 8.86, 13.19], [-2.09, 5.91, 13.19], [-4.18, 7.39, 13.19], [-0.0, 11.82, 15.28], [-4.18, 8.86, 15.28], [-2.09, 10.34, 15.28], [-2.09, 8.86, 17.37], [-2.09, 5.91, 17.37], [-4.18, 7.39, 17.37], [-4.18, 5.91, 19.46], [-0.0, 8.86, 19.46], [-2.09, 10.34, 19.46], [-2.09, 8.86, 21.55], [-2.09, 11.82, 21.55], [-0.0, 7.39, 21.55], [-4.17, 5.91, 23.63], [-4.18, 8.86, 23.65], [-2.1, 10.35, 23.59], [-2.12, 8.83, 25.66], [-2.1, 5.87, 25.77], [-4.19, 7.32, 25.71], [3.79, 11.45, 29.36], [-4.21, 9.15, 27.39], [-2.14, 10.37, 27.8], [-4.18, 11.98, 6.63], [0.0, 15.16, 7.41], [6.27, 4.47, 6.88], [-2.09, 14.74, 9.08], [6.27, 5.86, 8.98], [0.0, 13.25, 9.01], [-4.18, 11.82, 11.12], [4.18, 2.97, 11.1], [6.27, 4.44, 11.13], [-2.09, 14.77, 13.19], [-2.09, 11.82, 13.19], [-4.18, 13.29, 13.19], [8.36, 5.91, 15.28], [4.18, 2.95, 15.28], [6.27, 4.43, 15.28], [-2.09, 14.77, 17.37], [-2.09, 11.82, 17.37], [-4.18, 13.29, 17.37], [-4.18, 11.82, 19.46], [-0.0, 14.77, 19.46], [-2.09, 16.25, 19.46], [-2.09, 14.77, 21.55], [6.27, 5.91, 21.55], [-0.0, 13.29, 21.55], [-4.19, 11.83, 23.65], [4.17, 2.96, 23.67], [6.26, 4.45, 23.6], [-2.12, 14.76, 25.67], [-2.11, 11.77, 25.75], [-4.19, 13.25, 25.77], [-4.22, 11.95, 28.34], [4.19, 3.31, 27.49], [6.29, 4.52, 27.78], [0.0, 0.16, 6.63], [4.18, 3.34, 7.41], [2.09, 4.47, 6.88], [2.09, 2.92, 9.08], [2.09, 5.86, 8.98], [-4.17, 13.25, 9.01], [0.0, 0.01, 11.12], [0.0, 2.97, 11.1], [2.09, 4.44, 11.13], [2.09, 2.95, 13.19], [-6.27, 11.82, 13.19], [0.0, 1.48, 13.19], [4.18, 5.91, 15.28], [0.0, 2.95, 15.28], [2.09, 4.43, 15.28], [2.09, 2.95, 17.37], [-6.27, 11.82, 17.37], [0.0, 1.48, 17.37], [0.0, 0.0, 19.46], [4.18, 2.95, 19.46], [2.09, 4.43, 19.46], [2.09, 2.95, 21.55], [2.09, 5.91, 21.55], [-4.18, 13.29, 21.55], [0.0, 0.02, 23.66], [0.01, 2.95, 23.67], [2.09, 4.45, 23.6], [2.08, 2.94, 25.7], [-6.27, 11.77, 25.78], [0.01, 1.43, 25.78], [0.07, 0.09, 28.71], [0.01, 3.24, 27.57], [2.11, 4.5, 27.78], [0.0, 6.07, 6.63], [4.18, 9.25, 7.41], [2.09, 10.38, 6.88], [2.09, 8.83, 9.08], [2.09, 11.77, 8.98], [4.18, 7.34, 9.01], [0.0, 5.91, 11.12], [0.0, 8.87, 11.1], [2.09, 10.35, 11.13], [2.09, 8.86, 13.19], [2.09, 5.91, 13.19], [0.0, 7.39, 13.19], [4.18, 11.82, 15.28], [0.0, 8.86, 15.28], [2.09, 10.34, 15.28], [2.09, 8.86, 17.37], [2.09, 5.91, 17.37], [0.0, 7.39, 17.37], [0.0, 5.91, 19.46], [4.18, 8.86, 19.46], [2.09, 10.34, 19.46], [2.09, 8.86, 21.55], [2.09, 11.82, 21.55], [4.18, 7.39, 21.55], [-0.0, 5.91, 23.64], [-0.01, 8.87, 23.65], [2.08, 10.35, 23.58], [2.08, 8.84, 25.66], [2.09, 5.89, 25.75], [-0.01, 7.34, 25.74], [0.07, 6.08, 28.36], [-0.04, 9.24, 27.36], [2.05, 10.43, 27.73], [0.0, 11.98, 6.63], [-4.18, 9.25, 7.41], [-6.27, 10.38, 6.88], [2.09, 14.74, 9.08], [-6.26, 11.77, 8.98], [-4.17, 7.34, 9.01], [0.0, 11.82, 11.12], [0.0, 14.78, 11.1], [-6.27, 10.35, 11.13], [2.09, 14.77, 13.19], [2.09, 11.82, 13.19], [0.0, 13.29, 13.19], [-4.18, 11.82, 15.28], [0.0, 14.77, 15.28], [-6.27, 10.34, 15.28], [2.09, 14.77, 17.37], [2.09, 11.82, 17.37], [0.0, 13.29, 17.37], [0.0, 11.82, 19.46], [-4.18, 8.86, 19.46], [-6.27, 10.34, 19.46], [2.09, 14.77, 21.55], [-6.27, 11.82, 21.55], [-4.18, 7.39, 21.55], [-0.01, 11.82, 23.63], [-0.01, 14.79, 23.65], [-6.27, 10.35, 23.6], [2.08, 14.73, 25.65], [2.08, 11.81, 25.69], [-0.02, 13.24, 25.72], [-0.09, 12.02, 28.34], [-0.02, 15.17, 27.31], [-6.29, 10.34, 27.81], [4.18, 6.07, 6.63], [0.0, 3.34, 7.41], [-2.09, 4.47, 6.88], [6.27, 8.83, 9.08], [-2.08, 5.86, 8.98], [0.0, 1.43, 9.01], [4.18, 5.91, 11.12], [4.18, 8.87, 11.1], [-2.09, 4.44, 11.13], [6.27, 8.86, 13.19], [6.27, 5.91, 13.19], [4.18, 7.39, 13.19], [-0.0, 5.91, 15.28], [4.18, 8.86, 15.28], [-2.09, 4.43, 15.28], [-2.09, 2.95, 17.37], [6.27, 5.91, 17.37], [4.18, 7.39, 17.37], [4.18, 5.91, 19.46], [-0.0, 2.95, 19.46], [-2.09, 4.43, 19.46], [6.27, 8.86, 21.55], [-2.09, 5.91, 21.55], [-0.0, 1.48, 21.55], [4.18, 5.92, 23.64], [4.18, 8.87, 23.65], [-2.08, 4.44, 23.6], [-2.05, 2.93, 25.69], [6.27, 5.89, 25.74], [4.18, 7.36, 25.73], [4.24, 6.12, 28.35], [4.17, 9.29, 27.35], [-2.09, 4.5, 27.82], [-6.15, 9.82, 41.37], [-6.96, 11.96, 39.61], [-0.15, 16.24, 37.86], [-6.26, 9.8, 34.52], [-7.08, 11.9, 32.74], [-0.28, 16.14, 31.04], [1.44, 11.97, 41.37], [0.64, 14.11, 39.61], [-0.91, 12.48, 37.86], [1.31, 11.94, 34.6], [0.56, 14.05, 32.81], [-1.0, 12.4, 31.03], [-2.36, 10.89, 41.37], [-3.16, 13.03, 39.61], [-4.71, 11.4, 37.86], [-2.47, 10.87, 34.57], [-3.26, 12.98, 32.79], [-4.79, 11.33, 31.04], [4.48, 9.28, 41.37], [3.68, 11.42, 39.61], [2.13, 9.79, 37.86], [4.37, 9.19, 34.57], [3.55, 11.36, 32.88], [2.01, 9.72, 31.13], [0.68, 8.21, 41.37], [-0.12, 10.35, 39.61], [-1.67, 8.72, 37.86], [0.56, 8.15, 34.64], [-0.23, 10.27, 32.86], [-1.75, 8.64, 31.06], [-3.12, 7.13, 41.37], [-3.92, 9.27, 39.61], [2.89, 13.55, 37.86], [-3.26, 7.1, 34.63], [-3.97, 9.21, 32.82], [2.81, 13.51, 31.02], [7.52, 6.6, 41.37], [-1.64, 2.83, 39.61], [5.16, 7.11, 37.86], [7.38, 6.5, 34.49], [-1.78, 2.72, 32.78], [4.99, 7.06, 30.98], [3.72, 5.52, 41.37], [2.92, 7.66, 39.61], [1.37, 6.03, 37.86], [3.58, 5.4, 34.51], [2.77, 7.58, 32.85], [1.18, 6.0, 31.06], [-0.08, 4.45, 41.37], [-0.88, 6.59, 39.61], [-2.43, 4.96, 37.86], [-0.18, 4.33, 34.52], [-1.02, 6.55, 32.91], [-2.54, 4.92, 31.16], [-1.6, 14.65, 41.37], [5.96, 4.98, 39.61], [4.4, 3.35, 37.86], [-1.71, 14.61, 34.52], [5.8, 4.88, 32.74], [4.28, 3.24, 30.94], [-5.39, 13.58, 41.37], [2.16, 3.9, 39.61], [0.61, 2.27, 37.86], [-5.53, 13.52, 34.5], [2.03, 3.8, 32.71], [0.45, 2.21, 30.88]], "relaxed_positions_A": [[-4.18, 6.07, 6.63], [0.0, 9.25, 7.41], [-2.09, 10.38, 6.88], [-2.09, 8.83, 9.08], [-2.08, 11.77, 8.98], [0.0, 7.34, 9.01], [-4.18, 5.91, 11.12], [-4.18, 8.87, 11.1], [-2.09, 10.35, 11.13], [-2.09, 8.86, 13.19], [-2.09, 5.91, 13.19], [-4.18, 7.39, 13.19], [0.0, 11.82, 15.28], [-4.18, 8.86, 15.28], [-2.09, 10.34, 15.28], [-2.09, 8.86, 17.37], [-2.09, 5.91, 17.37], [-4.18, 7.39, 17.37], [-4.18, 5.91, 19.46], [0.0, 8.86, 19.46], [-2.09, 10.34, 19.46], [-2.09, 8.86, 21.55], [-2.09, 11.82, 21.55], [0.0, 7.39, 21.55], [-4.18, 5.91, 23.64], [-4.18, 8.87, 23.65], [-2.1, 10.35, 23.61], [-2.11, 8.81, 25.65], [-2.09, 5.88, 25.76], [-4.18, 7.32, 25.77], [4.05, 11.78, 28.94], [-4.19, 9.17, 27.4], [-2.12, 10.36, 27.84], [-4.18, 11.98, 6.63], [0.0, 15.16, 7.41], [6.27, 4.47, 6.88], [-2.09, 14.74, 9.08], [6.27, 5.86, 8.98], [0.0, 13.25, 9.01], [-4.18, 11.82, 11.12], [4.18, 2.97, 11.1], [6.27, 4.44, 11.13], [-2.09, 14.77, 13.19], [-2.09, 11.82, 13.19], [-4.18, 13.29, 13.19], [8.36, 5.91, 15.28], [4.18, 2.95, 15.28], [6.27, 4.43, 15.28], [-2.09, 14.77, 17.37], [-2.09, 11.82, 17.37], [-4.18, 13.29, 17.37], [-4.18, 11.82, 19.46], [0.0, 14.77, 19.46], [-2.09, 16.25, 19.46], [-2.09, 14.77, 21.55], [6.27, 5.91, 21.55], [0.0, 13.29, 21.55], [-4.19, 11.83, 23.65], [4.18, 2.97, 23.65], [6.27, 4.45, 23.61], [-2.1, 14.73, 25.65], [-2.1, 11.77, 25.76], [-4.18, 13.25, 25.79], [-4.2, 11.94, 28.32], [4.21, 3.32, 27.43], [6.29, 4.5, 27.82], [0.0, 0.16, 6.63], [4.18, 3.34, 7.41], [2.09, 4.47, 6.88], [2.09, 2.92, 9.08], [2.09, 5.86, 8.98], [-4.17, 13.25, 9.01], [0.0, 0.01, 11.12], [0.0, 2.97, 11.1], [2.09, 4.44, 11.13], [2.09, 2.95, 13.19], [-6.27, 11.82, 13.19], [0.0, 1.48, 13.19], [4.18, 5.91, 15.28], [0.0, 2.95, 15.28], [2.09, 4.43, 15.28], [2.09, 2.95, 17.37], [-6.27, 11.82, 17.37], [0.0, 1.48, 17.37], [0.0, 0.0, 19.46], [4.18, 2.95, 19.46], [2.09, 4.43, 19.46], [2.09, 2.95, 21.55], [2.09, 5.91, 21.55], [-4.18, 13.29, 21.55], [0.0, 0.02, 23.66], [0.01, 2.96, 23.66], [2.09, 4.44, 23.62], [2.09, 2.93, 25.67], [-6.26, 11.78, 25.78], [0.01, 1.43, 25.8], [0.05, 0.1, 28.64], [0.03, 3.27, 27.5], [2.12, 4.49, 27.82], [0.0, 6.07, 6.63], [4.18, 9.25, 7.41], [2.09, 10.38, 6.88], [2.09, 8.83, 9.08], [2.09, 11.77, 8.98], [4.18, 7.34, 9.01], [0.0, 5.91, 11.12], [0.0, 8.87, 11.1], [2.09, 10.35, 11.13], [2.09, 8.86, 13.19], [2.09, 5.91, 13.19], [0.0, 7.39, 13.19], [4.18, 11.82, 15.28], [0.0, 8.86, 15.28], [2.09, 10.34, 15.28], [2.09, 8.86, 17.37], [2.09, 5.91, 17.37], [0.0, 7.39, 17.37], [0.0, 5.91, 19.46], [4.18, 8.86, 19.46], [2.09, 10.34, 19.46], [2.09, 8.86, 21.55], [2.09, 11.82, 21.55], [4.18, 7.39, 21.55], [-0.0, 5.91, 23.64], [-0.0, 8.88, 23.64], [2.09, 10.35, 23.61], [2.08, 8.82, 25.65], [2.1, 5.88, 25.76], [-0.0, 7.33, 25.77], [0.06, 6.07, 28.34], [-0.02, 9.22, 27.38], [2.07, 10.39, 27.82], [0.0, 11.98, 6.63], [-4.18, 9.25, 7.41], [-6.27, 10.38, 6.88], [2.09, 14.74, 9.08], [-6.26, 11.77, 8.98], [-4.17, 7.34, 9.01], [0.0, 11.82, 11.12], [0.0, 14.78, 11.1], [-6.27, 10.35, 11.13], [2.09, 14.77, 13.19], [2.09, 11.82, 13.19], [0.0, 13.29, 13.19], [-4.18, 11.82, 15.28], [0.0, 14.77, 15.28], [-6.27, 10.34, 15.28], [2.09, 14.77, 17.37], [2.09, 11.82, 17.37], [0.0, 13.29, 17.37], [0.0, 11.82, 19.46], [-4.18, 8.86, 19.46], [-6.27, 10.34, 19.46], [2.09, 14.77, 21.55], [-6.27, 11.82, 21.55], [-4.18, 7.39, 21.55], [-0.01, 11.82, 23.64], [-0.0, 14.78, 23.64], [-6.27, 10.35, 23.62], [2.09, 14.71, 25.64], [2.09, 11.79, 25.74], [-0.01, 13.23, 25.76], [-0.07, 12.0, 28.34], [-0.0, 15.15, 27.33], [-6.27, 10.35, 27.83], [4.18, 6.07, 6.63], [0.0, 3.34, 7.41], [-2.09, 4.47, 6.88], [6.27, 8.83, 9.08], [-2.08, 5.86, 8.98], [0.0, 1.43, 9.01], [4.18, 5.91, 11.12], [4.18, 8.87, 11.1], [-2.09, 4.44, 11.13], [6.27, 8.86, 13.19], [6.27, 5.91, 13.19], [4.18, 7.39, 13.19], [0.0, 5.91, 15.28], [4.18, 8.86, 15.28], [-2.09, 4.43, 15.28], [-2.09, 2.95, 17.37], [6.27, 5.91, 17.37], [4.18, 7.39, 17.37], [4.18, 5.91, 19.46], [0.0, 2.95, 19.46], [-2.09, 4.43, 19.46], [6.27, 8.86, 21.55], [-2.09, 5.91, 21.55], [0.0, 1.48, 21.55], [4.18, 5.92, 23.65], [4.19, 8.87, 23.65], [-2.09, 4.44, 23.62], [-2.06, 2.91, 25.66], [6.29, 5.88, 25.75], [4.19, 7.34, 25.77], [4.25, 6.1, 28.35], [4.18, 9.25, 27.37], [-2.08, 4.48, 27.83], [-6.15, 9.8, 41.38], [-6.95, 11.93, 39.62], [-0.15, 16.21, 37.86], [-6.26, 9.76, 34.57], [-7.08, 11.89, 32.81], [-0.28, 16.15, 31.09], [1.44, 11.94, 41.38], [0.64, 14.08, 39.62], [-0.91, 12.45, 37.86], [1.32, 11.92, 34.63], [0.55, 14.04, 32.85], [-1.0, 12.39, 31.08], [-2.35, 10.87, 41.38], [-3.15, 13.01, 39.62], [-4.71, 11.38, 37.86], [-2.47, 10.84, 34.61], [-3.26, 12.97, 32.84], [-4.81, 11.32, 31.09], [4.48, 9.26, 41.38], [3.68, 11.4, 39.62], [2.13, 9.77, 37.86], [4.36, 9.17, 34.62], [3.55, 11.33, 32.91], [1.99, 9.73, 31.16], [0.68, 8.18, 41.38], [-0.12, 10.32, 39.62], [-1.67, 8.69, 37.86], [0.55, 8.13, 34.67], [-0.22, 10.26, 32.89], [-1.76, 8.64, 31.11], [-3.11, 7.11, 41.38], [-3.91, 9.25, 39.62], [2.89, 13.53, 37.86], [-3.26, 7.08, 34.66], [-3.99, 9.2, 32.86], [2.8, 13.48, 31.06], [7.52, 6.57, 41.38], [-1.64, 2.8, 39.62], [5.17, 7.08, 37.86], [7.38, 6.51, 34.55], [-1.8, 2.75, 32.83], [5.0, 7.05, 31.03], [3.72, 5.5, 41.38], [2.92, 7.64, 39.62], [1.37, 6.01, 37.86], [3.59, 5.42, 34.56], [2.76, 7.59, 32.88], [1.2, 6.0, 31.1], [-0.07, 4.42, 41.38], [-0.88, 6.56, 39.62], [-2.43, 4.93, 37.86], [-0.19, 4.33, 34.57], [-1.02, 6.53, 32.93], [-2.57, 4.91, 31.17], [-1.59, 14.63, 41.38], [5.96, 4.95, 39.62], [4.41, 3.32, 37.86], [-1.71, 14.59, 34.57], [5.81, 4.89, 32.81], [4.27, 3.26, 31.03], [-5.39, 13.56, 41.38], [2.16, 3.88, 39.62], [0.61, 2.25, 37.86], [-5.53, 13.51, 34.55], [2.02, 3.81, 32.79], [0.45, 2.2, 30.98]], "largest_force_eV_per_A": 0.043}, "notes_on_the_results": {"warnings": ["The Fermi level has reached r²SCAN's own valence band, whose carriers hold it back, so the barriers are less sure. The edges are read just behind the relaxed atoms.", "HfTe₂ has few states at its Fermi level, which its faces, strain or doping can therefore move, and it's calculated without spin–orbit coupling."]}, "run_times": ["structure search with the learned potential PET-MAD and D3 (264 atoms): 615 s on 16 vCPUs (AMD EPYC).", "r²SCAN+rVV10 potentials and edges of a bulk crystal in our DFT code (3 atoms): 9 s on 16 vCPUs (Intel Xeon).", "HSE06 band edges of a bulk crystal in our DFT code (3 atoms): 5 s on 16 vCPUs (AMD EPYC).", "r²SCAN+rVV10 relaxation of a slab in our DFT code, 3 runs (66 to 264 atoms): 85 to 1,079 s each on 16 vCPUs (AMD EPYC, Intel Xeon).", "r²SCAN+rVV10 single point of a slab in our DFT code (264 atoms): 820 s on 60 vCPUs (Intel Xeon).", "r²SCAN+rVV10 single point of a slab in our DFT code, 2 runs (66 to 198 atoms): 223 to 270 s each on 16 vCPUs (Intel Xeon)."]}